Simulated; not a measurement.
{"material": "amorphous Si₇₇La₂₃ oxynitride with 23% N", "family": "silicate, aluminate and oxynitride glasses", "design": {"Al": 0, "Mg": 0, "Sr": 0, "La": 23, "Y": 0, "Sc": 0, "Ta": 0, "Ti": 0, "nitrogen": 23}, "nominal_atomic_percent": {"Si": 28.62, "La": 8.55, "O": 48.38, "N": 14.45}, "method": "One small cell of this glass, which a learned potential quenched from the melt. r²SCAN in the DFT code relaxed the atoms without spin, in a cell whose volume the potential had set, and HSE06 was run on the result. A gap lies between a cell's highest filled and lowest empty levels at Γ, so tail and defect states count. The formation energy is from the elements' crystals and O₂ and N₂ molecules, with no correction. The quench is many orders of magnitude faster than any real melt's, and the glass has no hydrogen or pores, so a deposited film may be denser or lighter. This composition may crystallise, unmix or lose nitrogen when it is really melted.", "check_against_measurements": "None of these values has been checked against measurements.", "atoms_in_the_cell": {"La": 6, "N": 12, "O": 39, "Si": 24}, "shows_crystalline_order": false, "formation_energy_ev_per_atom": -2.567, "r2scan_gap_ev": 2.946, "hse06_gap_ev": 4.394, "relaxation": {"converged": true, "steps": 8, "energy_change_ev": -0.148, "largest_force_left_ev_per_angstrom": 0.058}, "structure_from_the_learned_potential": {"cubic_cell_side_angstrom": 10.381, "positions_angstrom": {"La": [[5.894, 4.054, 1.543], [8.428, 7.57, 5.133], [5.079, 1.983, 8.755], [1.318, 4.839, 7.674], [5.475, 8.213, 1.834], [4.387, 7.234, 6.884]], "N": [[1.169, 0.44, 0.134], [8.997, 1.188, 5.794], [5.131, 6.267, 0.121], [4.26, 7.531, 3.873], [8.044, 9.247, 7.042], [9.292, 4.952, 6.739], [6.447, 1.16, 4.377], [3.792, 1.326, 5.808], [6.531, 10.374, 9.306], [6.133, 7.747, 8.392], [3.295, 0.227, 8.459], [9.062, 9.29, 10.194]], "O": [[5.301, 1.816, 0.96], [7.142, 5.239, 8.789], [3.707, 5.435, 8.127], [2.134, 8.419, 9.743], [0.742, 1.38, 2.927], [1.683, 6.963, 6.704], [7.147, 0.055, 1.607], [8.906, 5.63, 4.197], [9.985, 3.247, 4.432], [0.133, 7.177, 0.661], [6.582, 1.987, 7.068], [7.236, 8.956, 3.571], [9.388, 6.599, 8.837], [2.757, 2.047, 1.479], [2.791, 9.183, 6.127], [7.648, 7.109, 0.293], [2.547, 7.495, 1.804], [4.375, 3.008, 3.716], [4.564, 5.153, 5.104], [6.301, 6.862, 5.513], [9.458, 3.959, 9.178], [0.302, 2.907, 0.815], [10.298, 0.193, 8.068], [7.97, 3.507, 0.942], [6.14, 5.964, 2.924], [7.554, 3.483, 5.161], [2.04, 2.694, 7.512], [2.302, 5.813, 10.178], [5.257, 9.662, 6.899], [2.353, 3.671, 5.274], [1.105, 1.288, 5.332], [8.921, 1.347, 10.141], [8.924, 0.783, 3.362], [1.555, 7.709, 4.223], [0.055, 9.088, 5.907], [3.71, 10.058, 0.729], [2.755, 5.332, 3.281], [4.273, 0.491, 3.092], [4.252, 3.847, 10.1]], "Si": [[7.419, 1.924, 5.695], [10.118, 1.595, 4.342], [2.246, 2.173, 6.014], [5.408, 6.352, 4.287], [9.375, 10.208, 6.741], [8.968, 4.329, 5.146], [6.486, 6.609, 9.518], [7.446, 0.171, 3.297], [2.757, 7.011, 3.354], [3.734, 10.317, 6.872], [1.744, 7.23, 0.419], [4.035, 1.069, 1.571], [7.712, 0.01, 0.061], [8.696, 5.161, 8.28], [1.182, 1.663, 1.427], [6.616, 9.313, 7.946], [4.755, 1.457, 4.344], [2.596, 10.011, 9.85], [3.885, 5.37, 9.749], [3.465, 4.263, 4.295], [9.238, 3.027, 0.14], [9.17, 7.562, 10.176], [10.127, 0.148, 9.658], [1.473, 8.261, 5.774]]}}, "structure_relaxed_by_dft": {"cubic_cell_side_angstrom": 10.381, "positions_angstrom": {"La": [[5.917, 4.064, 1.6], [8.453, 7.568, 5.078], [5.124, 2.008, 8.767], [1.317, 4.826, 7.728], [5.496, 8.208, 1.873], [4.369, 7.23, 6.92]], "N": [[1.165, 0.424, 0.127], [8.987, 1.143, 5.749], [5.151, 6.255, 0.18], [4.245, 7.525, 3.883], [8.029, 9.221, 7.026], [9.293, 4.953, 6.725], [6.427, 1.178, 4.349], [3.786, 1.33, 5.817], [6.534, 0.02, 9.267], [6.096, 7.767, 8.44], [3.301, 0.238, 8.451], [9.051, 9.281, 10.146]], "O": [[5.3, 1.843, 0.998], [7.141, 5.254, 8.812], [3.739, 5.415, 8.181], [2.199, 8.41, 9.761], [0.775, 1.377, 2.932], [1.713, 6.949, 6.733], [7.161, 0.084, 1.567], [8.891, 5.609, 4.175], [10.034, 3.259, 4.458], [0.145, 7.206, 0.628], [6.584, 1.985, 7.047], [7.226, 9.0, 3.528], [9.383, 6.599, 8.825], [2.743, 2.057, 1.434], [2.796, 9.161, 6.146], [7.663, 7.115, 0.307], [2.515, 7.514, 1.833], [4.338, 3.01, 3.703], [4.572, 5.146, 5.09], [6.301, 6.881, 5.541], [9.452, 3.96, 9.169], [0.281, 2.893, 0.808], [10.31, 0.17, 8.043], [7.932, 3.431, 0.891], [6.182, 6.021, 2.95], [7.582, 3.456, 5.134], [1.988, 2.679, 7.53], [2.324, 5.814, 10.224], [5.252, 9.649, 6.889], [2.36, 3.678, 5.31], [1.105, 1.278, 5.327], [8.943, 1.325, 10.097], [8.91, 0.868, 3.298], [1.524, 7.681, 4.257], [0.052, 9.05, 5.924], [3.721, 10.086, 0.713], [2.73, 5.329, 3.298], [4.227, 0.499, 3.086], [4.267, 3.84, 10.175]], "Si": [[7.418, 1.91, 5.676], [10.12, 1.609, 4.329], [2.228, 2.173, 6.026], [5.414, 6.362, 4.31], [9.358, 10.177, 6.727], [8.975, 4.325, 5.13], [6.485, 6.616, 9.55], [7.45, 0.213, 3.252], [2.733, 7.01, 3.377], [3.741, 10.31, 6.869], [1.757, 7.236, 0.428], [4.027, 1.09, 1.568], [7.707, 0.017, 0.03], [8.685, 5.166, 8.255], [1.17, 1.657, 1.422], [6.615, 9.305, 7.926], [4.736, 1.457, 4.336], [2.608, 10.018, 9.842], [3.908, 5.356, 9.798], [3.449, 4.267, 4.307], [9.221, 3.011, 0.104], [9.167, 7.566, 10.151], [10.131, 0.132, 9.63], [1.471, 8.244, 5.807]]}}, "run_times": ["a learned potential's quench at 7 K/ps in LAMMPS, 4 melts to a run, 4 runs (401 atoms): 3,558 to 3,766 s each on 4 vCPUs (AMD EPYC).", "a learned potential's quench of 6 small cells in LAMMPS (78 atoms): 194 s on 4 vCPUs (AMD EPYC).", "r²SCAN relaxation, 6 runs (78 to 81 atoms): 38 to 100 s each on 16 vCPUs (Intel Xeon).", "r²SCAN single point, 6 runs (78 to 81 atoms): 7 to 17 s each on 16 vCPUs (Intel Xeon).", "HSE06 single point, 6 runs (78 to 81 atoms): 18 to 33 s each on 16 vCPUs (Intel Xeon)."]}